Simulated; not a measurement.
{"formula": "Fr2NaTlF6", "space_group": "Fm-3m", "property": "orbital make-up of the electronic states", "method": {"name": "r²SCAN, with Löwdin's projections of the states", "program": "our DFT code", "known_error": "In our tests on 61 crystals, our DFT code and VASP agreed within 0.05 eV on a centre and 1 point on a share nine times in ten, but another choice of orbitals often changes a share by 10 to 60% of itself, and typically moves a centre by 0.1 eV, or by 0.3 for an early metal's d and 0.7 for a metal's p."}, "notes": ["Our DFT code projects the states on free atoms' orbitals, made orthogonal by Löwdin's method, and our own script averages over energy, so counts and shares are approximate.", "A shell's centre is the mean energy of the middle 80% of its filled states, over all its element's atoms, and its marks are the means around their 10% and 90% points. Its count includes its share of the bonds, so a formally empty shell has one too.", "What a shell has below the lowest energy that is counted, as in the 2s bands of N, O and F, is left out, so its count can be short.", "Energies are from the valence-band top, and states are counted down to −12 eV, or −17 for Tl 6s. A shell may have gaps between its marks, so its centre is a mean and needn't be a level. Weight in a distant band can pull a mark far out, and the centre too.", "The shares of the highest filled and the lowest empty state are means over any states that are degenerate with them. Those within 0.3 eV can differ, since a flatter band nearby can outweigh that state.", "The rest of the states lies in shells that aren't named, such as most elements' outer s, or in no orbital, as between the atoms. At the lowest empty state it is so large that the named shells are a poor description. Most metals' empty p shells aren't projected on, so their neighbours' counts and shares take in part of that weight.", "These states are calculated without spin–orbit coupling, which would split Tl 6p.", "The remaining notes are on the crystal's structure and ground state.", "Nearly all the compounds of Fr from which the hull is built are copies of like elements' compounds, so a missing competing phase is likelier than usual.", "The gap of a halide in r²SCAN is typically 25 to 35% too narrow, by our tests.", "With spin–orbit coupling a gap in r²SCAN is usually too narrow, so it needn't be nearer the real one than the gap without."], "values": {"filled_shells": {"Tl 6s": {"electrons_per_atom": 0.7, "centre_eV": -4.13, "lower_mark_eV": -4.2, "upper_mark_eV": -4.1}, "Tl 6p": {"electrons_per_atom": 0.6, "centre_eV": -2.36, "lower_mark_eV": -3.5, "upper_mark_eV": -1.5}, "F 2p": {"electrons_per_atom": 5.7, "centre_eV": -0.81, "lower_mark_eV": -2.8, "upper_mark_eV": -0.2}}, "shares_within_0.3_eV_of_the_valence_band_top_percent": {"F 2p": 86, "the rest": 13}, "shares_within_0.3_eV_of_the_conduction_band_bottom_percent": {"Tl 6s": 40, "F 2p": 27, "the rest": 33}, "shares_of_the_highest_filled_state_percent": {"F 2p": 91, "the rest": 9}, "shares_of_the_lowest_empty_state_percent": {"Tl 6s": 37, "F 2p": 23, "the rest": 40}}, "structure": {"cell": {"a": 9.101}, "sites": [["Fr", "8c", 0.25, 0.25, 0.25], ["Na", "4a", 0, 0, 0], ["Tl", "4b", 0.5, 0.5, 0.5], ["F", "24e", 0.2597, 0, 0]], "relaxed_in": "r²SCAN", "starting_structure": "a guess, made by putting other elements into another crystal's structure, with its cell estimated from like compounds, by learned potentials and a fit to DFT's volumes"}, "ground_state": {"method": "r²SCAN", "program": "our DFT code", "energy_above_hull_meV_per_atom": 0, "magnetic_order": "none"}, "run_times": {"this_property": ["Our DFT code, r²SCAN single point with density of states (10 atoms, 5×5×5 k-mesh, 11×11×11 k-mesh for the density of states): 8 s on 16 vCPUs (Intel Xeon)."]}}